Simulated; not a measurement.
{"material": "Cmc2₁ SrBi₂Ta₂O₉(100) on Cmc2₁ Bi₂GeO₅(100)", "family": "junctions of semiconductors and insulators", "design": {"substrate": "Bi2GeO5", "film": "SrBi2Ta2O9", "fit": 1}, "method": "One abrupt interface between two stoichiometric slabs in vacuum, at 0 K, with the film strained to the substrate. Indices are on the axes of each space group's standard setting. Each crystal was relaxed beforehand in r²SCAN+rVV10 in VASP. The learned potential PET-MAD ranked its faces and endings, and with D3 chose the arrangement, and but for magnetic metals and some other magnets set the film's thinning and inner displacements and each slab's far face, which DFT holds as they are. r²SCAN+rVV10 in our DFT code (PAW, 480 eV, dipole correction) relaxed up to 6 Å on each side of the interface, and the same atoms of each slab alone, for up to three pairs of endings. The values are those of the pair with the highest work of separation less the cost of its two cuts, which is the potential's less what the bare slabs gain in DFT. Band edges are those of the unstrained bulk crystals in HSE06, plus any spin–orbit shift, lined up by the atoms' potentials in each slab's middle, and followed to the interface along any field there. The spin–orbit shifts of Bi₂GeO₅ and SrBi₂Ta₂O₉ are HSE06's own, on that build. They're how far the whole zone's edges move, against the mean potential, when the coupling is turned on.", "check_against_measurements": {"summary": "The valence offsets were compared with published measurements on 103 pairs, whatever face was measured, and the conduction offsets on 40, many of them derived from measured gaps. They were 0.91 and 0.93 eV off (root mean square). Half of the valence offsets were within 0.38 eV, but 19 missed by over 1 eV, and the worst by 3.9 eV. Sorted afterwards, those with a face that is said to be made neutral by a partly filled plane, or with a warning of a field, did no better than predicting no change, and those with a gap of over 6 eV were about 1.2 eV off. The work and the dipole are unchecked. About a fifth of the library was added after this comparison: most of its magnets, ordered alloys and semimetals, every crystal of over 24 atoms, and those with Pr, Nd or a noble gas.", "properties": {"valence offset": {"bar": "missed, with a mean error in a change of 0.92 eV, against a bar of 0.35 and 1.76 for predicting no change", "least_change_taken_as_resolved": "0.95 eV"}, "conduction offset": {"bar": "missed, with a mean error in a change of 0.70 eV, against a bar of 0.35 and 1.42 for predicting no change", "least_change_taken_as_resolved": "0.95 eV"}}}, "known_limit": "Our DFT code often warns that a k-mesh, which is shifted off Γ, lacks the crystal's symmetry. For 107 bulk crystals with that warning, the HSE06 gaps were within 0.1 eV of VASP's. Its effect on the slabs is untested.", "warnings": ["Only those faces of SrBi₂Ta₂O₉ that have small cells were tried, so it may have one of lower energy.", "Nothing tests how far the two crystals would react in time, or whether this interface could be grown. Other faces, endings or oxygen contents can give very different values."], "caution": "Some of these results are doubtful; see the notes after them.", "substrate": {"formula": "Bi2GeO5", "space_group": "Cmc2_1", "lattice_lengths_A": [15.671, 5.484, 5.356], "face": "(100)", "cells_in_the_ending": 1, "outer_planes_before_relaxing": "O₂, Bi₂ at 1.3 Å, O₂ at 2.4 Å (the cut goes through a plane of O₄, and leaves it partly filled, with O₂)", "on_the_relaxed_bare_face": "each element's outermost atom lies at a depth of 0.0 Å for O, 0.9 Å for Bi and 3.5 Å for Ge", "hse06_gap_eV": 3.43, "r2scan_rvv10_gap_without_spin_orbit_coupling_eV": 2.92, "spin_orbit_coupling_included": true, "bare_ionisation_energy_eV": 8.15, "bare_electron_affinity_eV": 4.72}, "film": {"formula": "SrBi2Ta2O9", "space_group": "Cmc2_1", "lattice_lengths_A": [24.755, 5.533, 5.518], "face": "(100)", "cells_in_the_ending": 1, "outer_planes_before_relaxing": "O₂, Bi₂ at 1.3 Å, O₂ at 2.3 Å (the cut goes through a plane of O₄, and leaves it partly filled, with O₂)", "on_the_relaxed_bare_face": "each element's outermost atom lies at a depth of 0.0 Å for O, 1.1 Å for Bi, 4.2 Å for Ta and 6.3 Å for Sr", "note": "The lattice lengths are the unstrained crystal's, and the bare levels the strained film's.", "hse06_gap_eV": 3.74, "r2scan_rvv10_gap_without_spin_orbit_coupling_eV": 2.9, "spin_orbit_coupling_included": true, "bare_ionisation_energy_eV": 8.5, "bare_electron_affinity_eV": 4.76}, "fit": "1 cell of SrBi₂Ta₂O₉(100) on 1 of Bi₂GeO₅(100), with [001] along [001], in 29.4 Å² and 104 atoms; the film is strained by −0.9% and −2.9% in the plane and +1.5% along its normal", "values": {"valence_offset_eV": -0.07, "conduction_offset_eV": 0.24, "work_of_separation_J_per_m2": 2.48, "shortest_distance_across_A": 2.31, "interface_dipole_eV": 0.27, "alignment": "between types I and II, as the two valence edges are nearly level"}, "standard_errors": {}, "definitions": {"valence_offset_eV": "The film's valence edge less the substrate's.", "conduction_offset_eV": "The film's conduction edge less the substrate's.", "work_of_separation_J_per_m2": "The energy to part the interface into two relaxed slabs, with the film still strained.", "shortest_distance_across_A": "The shortest distance between an atom of the substrate and one of the film.", "interface_dipole_eV": "How far joining raises the film's levels against the substrate's, from where a common vacuum level puts them."}, "search": ["the learned potential PET-MAD, with D3's dispersion, relaxed 32 placings, and has a work of separation of 2.41 J/m² for this one", "Bi₂GeO₅ ends, before relaxing and in one cell of its face, in O₂, Bi₂ at 1.3 Å, O₂ at 2.4 Å (the cut goes through a plane of O₄, and leaves it partly filled, with O₂)", "SrBi₂Ta₂O₉ ends, before relaxing and in one cell of its face, in O₂, Bi₂ at 1.3 Å, O₂ at 2.3 Å (the cut goes through a plane of O₄, and leaves it partly filled, with O₂)"], "other_endings": [], "bonding": "shortest distance across 2.31 Å (O–Bi, the film's atom first); contacts within 1.17 times their covalent radii and 0.7 Å of both atoms' shortest: O–Bi 13.6 per nm² at 2.31–2.48 Å, Bi–O 13.6 per nm² at 2.31–2.47 Å", "structure": {"cell_A": [[5.356, 0.0, 0.0], [0.0, 5.484, 0.0], [0.0, 0.0, 61.44]], "symbols": "O O Bi Bi O O Ge Ge O O O O Bi Bi O O O O Bi Bi O O Ge Ge O O O O Bi Bi O O O O Bi Bi O O Ge Ge O O O O Bi Bi O O O O Bi Bi O O Ta Ta O O O O Sr Sr O O O O O O Ta Ta O O Bi Bi O O O O Bi Bi O O Ta Ta O O O O Sr Sr O O O O Ta Ta O O O O Bi Bi O O", "substrate_atoms": 48, "positions_from_the_learned_potential_A": [[1.81, 4.87, 6.57], [4.49, 0.64, 6.58], [5.33, 4.47, 7.46], [2.65, 1.03, 7.47], [3.41, 5.01, 8.95], [0.73, 0.48, 8.95], [0.23, 1.7, 10.07], [2.9, 3.8, 10.07], [3.95, 2.35, 9.79], [1.27, 3.14, 9.78], [0.36, 1.16, 11.72], [3.04, 4.34, 11.72], [2.69, 1.23, 12.72], [0.02, 4.26, 12.72], [4.14, 0.05, 13.99], [1.46, 5.43, 13.99], [1.46, 2.69, 14.02], [4.14, 2.79, 14.02], [0.02, 1.52, 15.29], [2.69, 3.97, 15.29], [3.13, 1.81, 16.4], [0.45, 3.68, 16.4], [0.17, 4.46, 17.92], [2.84, 1.03, 17.92], [3.81, 4.99, 17.92], [1.13, 0.49, 17.92], [0.45, 3.68, 19.44], [3.13, 1.81, 19.44], [2.69, 3.97, 20.55], [0.02, 1.52, 20.55], [4.14, 2.79, 21.82], [1.46, 2.69, 21.82], [1.46, 5.43, 21.85], [4.14, 0.05, 21.85], [0.02, 4.26, 23.12], [2.69, 1.23, 23.12], [3.14, 4.54, 24.25], [0.46, 0.94, 24.25], [0.17, 1.72, 25.76], [2.85, 3.77, 25.76], [3.82, 2.25, 25.78], [1.14, 3.24, 25.78], [0.47, 0.94, 27.27], [3.15, 4.55, 27.27], [2.69, 1.23, 28.39], [0.01, 4.26, 28.39], [4.14, 0.05, 29.67], [1.46, 5.44, 29.67], [4.31, 5.11, 54.87], [1.63, 0.41, 54.87], [0.59, 4.51, 53.79], [3.27, 0.99, 53.78], [2.91, 4.76, 52.45], [0.23, 0.74, 52.45], [2.92, 4.15, 50.66], [0.24, 1.34, 50.66], [1.4, 2.9, 50.73], [4.07, 2.59, 50.74], [4.32, 5.39, 50.16], [1.64, 0.1, 50.16], [2.98, 1.39, 48.53], [0.3, 4.11, 48.53], [0.21, 1.61, 48.54], [2.89, 3.88, 48.54], [1.68, 0.13, 46.8], [4.36, 5.36, 46.79], [4.04, 2.56, 46.39], [1.37, 2.93, 46.39], [0.24, 1.36, 46.38], [2.92, 4.13, 46.39], [0.22, 1.03, 44.53], [2.89, 4.46, 44.53], [3.12, 1.22, 43.52], [0.44, 4.27, 43.52], [4.39, 2.71, 42.28], [1.71, 2.78, 42.28], [1.71, 0.04, 42.23], [4.39, 5.45, 42.22], [0.44, 1.53, 40.98], [3.12, 3.96, 40.98], [2.9, 1.72, 39.97], [0.21, 3.77, 39.97], [2.92, 1.39, 38.12], [0.24, 4.1, 38.11], [1.36, 0.19, 38.11], [4.04, 5.29, 38.12], [4.37, 2.61, 37.71], [1.69, 2.88, 37.71], [2.98, 4.13, 35.97], [0.3, 1.36, 35.97], [0.21, 4.35, 35.97], [2.89, 1.14, 35.97], [1.7, 2.9, 34.23], [4.38, 2.59, 34.23], [0.22, 4.1, 33.81], [2.9, 1.38, 33.82], [3.98, 5.25, 33.82], [1.31, 0.23, 33.82], [0.3, 3.77, 31.97], [2.97, 1.72, 31.97], [2.7, 3.96, 30.95], [0.03, 1.51, 30.94], [1.45, 2.69, 29.68], [4.13, 2.79, 29.68]], "relaxed_positions_A": [[1.81, 4.87, 6.57], [4.49, 0.64, 6.58], [5.33, 4.47, 7.46], [2.65, 1.03, 7.47], [3.41, 5.01, 8.95], [0.73, 0.48, 8.95], [0.23, 1.7, 10.07], [2.9, 3.8, 10.07], [3.95, 2.35, 9.79], [1.27, 3.14, 9.78], [0.36, 1.16, 11.72], [3.04, 4.34, 11.72], [2.69, 1.23, 12.72], [0.02, 4.26, 12.72], [4.14, 0.05, 13.99], [1.46, 5.43, 13.99], [1.46, 2.69, 14.02], [4.14, 2.79, 14.02], [0.02, 1.52, 15.29], [2.69, 3.97, 15.29], [3.13, 1.81, 16.4], [0.45, 3.68, 16.4], [0.17, 4.46, 17.92], [2.84, 1.03, 17.92], [3.81, 4.99, 17.92], [1.13, 0.49, 17.92], [0.45, 3.68, 19.44], [3.13, 1.81, 19.44], [2.69, 3.97, 20.55], [0.02, 1.52, 20.55], [4.14, 2.79, 21.82], [1.46, 2.69, 21.82], [1.46, 5.43, 21.85], [4.14, 0.05, 21.85], [0.02, 4.26, 23.12], [2.69, 1.23, 23.12], [3.13, 4.55, 24.24], [0.45, 0.94, 24.24], [0.16, 1.72, 25.75], [2.84, 3.77, 25.75], [3.81, 2.25, 25.75], [1.13, 3.23, 25.75], [0.45, 0.95, 27.28], [3.12, 4.53, 27.28], [2.71, 1.22, 28.38], [0.03, 4.26, 28.38], [4.15, 0.05, 29.66], [1.47, 5.44, 29.66], [4.31, 5.1, 54.85], [1.63, 0.4, 54.85], [0.59, 4.51, 53.77], [3.27, 0.99, 53.75], [2.91, 4.75, 52.42], [0.23, 0.73, 52.42], [2.92, 4.15, 50.64], [0.24, 1.34, 50.63], [1.39, 2.9, 50.71], [4.07, 2.58, 50.72], [4.32, 5.39, 50.14], [1.64, 0.09, 50.14], [2.98, 1.38, 48.51], [0.3, 4.1, 48.51], [0.21, 1.61, 48.51], [2.89, 3.88, 48.51], [1.68, 0.13, 46.78], [4.36, 5.35, 46.77], [4.04, 2.55, 46.37], [1.37, 2.93, 46.37], [0.24, 1.36, 46.36], [2.92, 4.13, 46.36], [0.22, 1.03, 44.51], [2.89, 4.46, 44.51], [3.12, 1.22, 43.5], [0.44, 4.27, 43.5], [4.39, 2.71, 42.25], [1.71, 2.78, 42.25], [1.71, 0.04, 42.2], [4.39, 5.45, 42.2], [0.44, 1.53, 40.96], [3.12, 3.96, 40.95], [2.9, 1.72, 39.95], [0.21, 3.77, 39.95], [2.92, 1.38, 38.09], [0.24, 4.1, 38.09], [1.36, 0.19, 38.09], [4.03, 5.29, 38.09], [4.37, 2.61, 37.68], [1.69, 2.88, 37.69], [2.98, 4.12, 35.95], [0.3, 1.36, 35.94], [0.21, 4.35, 35.95], [2.89, 1.14, 35.95], [1.71, 2.91, 34.2], [4.39, 2.58, 34.2], [0.22, 4.1, 33.8], [2.9, 1.38, 33.8], [3.98, 5.25, 33.79], [1.3, 0.24, 33.79], [0.3, 3.77, 31.95], [2.97, 1.72, 31.95], [2.72, 3.96, 30.93], [0.04, 1.52, 30.93], [1.46, 2.69, 29.65], [4.14, 2.79, 29.65]], "largest_force_eV_per_A": 0.025}, "notes_on_the_results": {"warnings": ["Bi₂GeO₅'s bare levels, and so the dipole, are those of its partly filled plane, and may be far from a real surface's. So may the line-up, where the crystals hardly bond.", "In the slab of SrBi₂Ta₂O₉, the elements' potentials have shifted from the bulk's by amounts that differ by 0.42 eV, and their mean places its edges.", "SrBi₂Ta₂O₉'s bare levels, and so the dipole, are those of its partly filled plane, and may be far from a real surface's. So may the line-up, where the crystals hardly bond.", "The comparison with measurements had no search of the whole zone, and took every spin–orbit shift from r²SCAN, so it doesn't test how the edges of Bi₂GeO₅ and SrBi₂Ta₂O₉ are found here."]}, "run_times": ["structure search with the learned potential PET-MAD and D3 (104 atoms): 331 s on 16 vCPUs (AMD EPYC).", "r²SCAN+rVV10 potentials and edges of a bulk crystal in our DFT code, 2 runs (16 to 28 atoms): 16 to 19 s each on 16 vCPUs (AMD EPYC).", "HSE06 band edges of a bulk crystal in our DFT code (16 atoms): 34 s on 16 vCPUs (Intel Xeon).", "HSE06 band edges of a bulk crystal in our DFT code (28 atoms): 33 s on 60 vCPUs (AMD EPYC).", "r²SCAN+rVV10 relaxation of a slab in our DFT code, 3 runs (48 to 104 atoms): 39 to 269 s each on 16 vCPUs (AMD EPYC).", "r²SCAN+rVV10 single point of a slab in our DFT code, 3 runs (48 to 104 atoms): 20 to 76 s each on 16 vCPUs (AMD EPYC).", "HSE06 band edges of Bi₂GeO₅, at listed points and over the zone, in our DFT code (16 atoms): 24 s on 16 vCPUs (Intel Xeon).", "HSE06 band edges of Bi₂GeO₅ over the zone, without and with spin–orbit coupling, each started from r²SCAN, in our DFT code (16 atoms): 368 s on 16 vCPUs (Intel Xeon).", "HSE06 band edges of SrBi₂Ta₂O₉, at listed points and over the zone, in our DFT code (28 atoms): 77 s on 16 vCPUs (AMD EPYC).", "HSE06 band edges of SrBi₂Ta₂O₉ over the zone, without and with spin–orbit coupling, each started from r²SCAN, in our DFT code (28 atoms): 733 s on 16 vCPUs (Intel Xeon)."]}